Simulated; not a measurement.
{"title": "Diffusion of Pd through W₂C, as an interstitial", "series": ["Guests in W₂C, between the sites", "Pd in conducting carbides, between the sites"], "method": "Plane-wave PAW DFT in our DFT code, in a neutral periodic cell of the ideal crystal, of fixed size, at 0 K, with no zero-point energy or spin–orbit coupling. The learned potential PET-OMat-S 1.0 proposed starting structures, and gives none of the values. r²SCAN relaxed them with quicker settings: a 2×2×2 k-mesh, a smearing of 0.2 eV, coarser grids, larger cores for a host's late metals, and plane waves that fade out around 390 eV. r²SCAN's energies are single points at those structures, on a 6×6×6 mesh (interpolated from a coarser one) with that cutoff at 390 eV and a search for lower electronic and magnetic states, and are extrapolated from a smearing of 0.1 eV to none. PBEsol, RPBE and optB86b-vdW gave single points on the coarse mesh, with spin only where r²SCAN has moments and with those structures stretched to each one's own lattice, and take r²SCAN's correction for the mesh.", "search": "The potential found 19 forms and tried 68 paths between them. r²SCAN then made 20 relaxations, screened the saddles that could matter by single points, and made 7 climbing-image elastic bands, from bent starts. No saddle's vibrations were calculated. The search lets the guest push out a host atom that stays near, but adds no other defect to the ideal crystal. This is diffusion through the perfect lattice, while in a real film grain boundaries are often much faster.", "definitions": "The migration barrier is the highest saddle of the lowest path found on which the guest can travel without end, over the defect's lowest form. The highest saddle over the guest's own element is the solution energy plus the barrier. The guest comes from face-centred cubic Pd. The host's formation energy takes its carbon from diamond. A relaxation volume is by how much the defect would swell the crystal at a fixed shape (which the bulk modulus also assumes), and directions are on the conventional cell's three axes.", "known_errors": "Interstitials' barriers in compounds haven't been checked against measurements. In tests, a final mesh 1.6 times as dense moved 9 barriers by 0.01 eV on average (0.4% of their size, and 0.03 eV at most), and 21 vacancies' formation energies by 0.03 eV on average (1.4% of their size, and 0.13 eV at most). Cells of twice the size moved 14 barriers by 0.09 eV on average (3.0% of their size, and 0.39 eV at most), and 12 vacancies' formation energies by 0.07 eV on average (2.3% of their size, and 0.29 eV at most). VASP in our DFT code's place moved 7 barriers by 0.01 eV on average (0.3% of their size, and 0.02 eV at most), and 4 vacancies' formation energies by 0.01 eV on average (0.3% of their size, and 0.02 eV at most). The search can miss a lower path or form. Of 53 routes that a test searched again, twice as hard and with other potentials, 4 ended with a saddle or a resting form over 0.1 eV lower, and 2 with one that much higher, by up to 23% of the barrier. ", "host": {"name": "W₂C", "structure": "ε-Fe₂N type, a hexagonal metal with half its octahedral holes filled", "space_group": "P-31m (162)", "r²SCAN lattice constants, Å": [5.226, 5.226, 4.745], "r²SCAN bulk modulus, GPa": 352, "supercell": "108 sites, at least 11.48 Å from their images", "formation energy, eV per atom": {"r²SCAN": -0.03, "PBEsol": -0.08, "RPBE": -0.05, "optB86b-vdW": -0.07}, "r²SCAN mean Bader charges, e": {"W": 0.89, "C": -1.78}, "r²SCAN chemical potentials, in eV from the pure elements'": {"W-rich": {"W": 0.0, "C": -0.08}, "C-rich": {"W": -0.04, "C": 0.0}}}, "values": {"migration barrier, eV": {"r²SCAN": 1.74, "PBEsol": 1.71, "RPBE": 1.61, "optB86b-vdW": 1.69}, "solution energy, eV": {"r²SCAN": 4.18, "PBEsol": 4.16, "RPBE": 4.28, "optB86b-vdW": 3.99}, "highest saddle over the guest's own element, eV": {"r²SCAN": 5.92, "PBEsol": 5.87, "RPBE": 5.89, "optB86b-vdW": 5.68}, "directions": "That barrier is for travel within the (0 0 1) plane or any equivalent.", "migration barrier in all three dimensions, eV": {"r²SCAN": 3.09, "PBEsol": 3.25, "RPBE": 2.91, "optB86b-vdW": 3.18}, "agreement": "r²SCAN, PBEsol, RPBE and optB86b-vdW put the migration barrier from 1.61 to 1.74 eV, a spread of 7% of r²SCAN's value."}, "rates": {"about": "Each is log₁₀ of a rate in s⁻¹, as ν exp(−E/kT) with that functional's energy. ν is 3.2 THz, the frequency in a sine-shaped well of the limiting hop's r²SCAN height, length and mass. That leaves out the entropy and the number of equivalent hops, which can add two or more decades, and an error of 0.1 eV is 0.75 decades at 400 °C.", "one interstitial's passages over the highest saddle": {"100 °C": {"r²SCAN": -11.0, "PBEsol": -10.6, "RPBE": -9.2, "optB86b-vdW": -10.3}, "400 °C": {"r²SCAN": -0.5, "PBEsol": -0.3, "RPBE": 0.5, "optB86b-vdW": -0.1}, "800 °C": {"r²SCAN": 4.3, "PBEsol": 4.5, "RPBE": 4.9, "optB86b-vdW": 4.6}}}, "the lowest form, in r²SCAN": {"form": "The guest lies off the sites, 2.11 Å from the nearest.", "guest's nearest atoms' distances, Å": {"C": [2.2, 2.2], "W": [2.52, 2.52, 2.52, 2.52, 2.52, 2.52]}, "guest's Bader charge, e": -0.4, "guest's Bader volume, Å³": 13.6, "guest's moment, μB": 0.0, "relaxation volume, Å³": 14.1, "atoms around the guest (x y z from it, Å)": "C 0.00 0.00 -2.20; C 0.00 0.00 2.20; W -1.04 -1.80 -1.42; W 1.04 -1.80 1.42; W -2.08 0.00 1.42; W 2.08 0.00 -1.41; W -1.04 1.80 -1.41; W 1.04 1.80 1.42; C 0.00 -3.00 0.00; C 2.60 -1.50 0.00; C -2.60 -1.50 0.00; C -2.60 1.50 0.00; C 2.60 1.50 0.00; C 0.00 3.01 0.00"}, "the highest saddle, in r²SCAN": {"on a hop in which": "the guest moves 1.35 Å", "guest's nearest atoms' distances, Å": {"C": [2.3, 2.5, 2.5], "W": [2.38, 2.48, 2.65, 2.65, 2.71, 2.71]}, "guest's Bader charge, e": -0.5, "guest's Bader volume, Å³": 14.4, "guest's moment, μB": 0.0, "relaxation volume, Å³": 15.8, "atoms around the guest (x y z from it, Å)": "C 1.15 -1.98 -0.24; W 0.77 -1.33 1.81; W -0.78 1.35 -1.92; C 1.16 1.00 1.97; C -1.44 -0.50 1.97; W 2.00 -0.54 -1.65; W -0.53 -2.00 -1.65; W 0.27 2.59 0.75; W -2.38 1.06 0.75; C -1.50 2.59 -0.40; W 2.87 1.04 0.77; W -2.33 -1.97 0.77; C 1.12 1.06 -2.82; C -1.47 -0.44 -2.82; W -0.61 1.05 3.08"}, "path": {"about": "Energies here are r²SCAN's with the quicker settings, over form A, which is the lowest with the final ones. These hops can be repeated without end, and each round advances the guest by 2.61 Å along [0 1 0] on average.", "forms": {"A": {"energy, eV": 0.0, "form": "The guest lies off the sites, 2.11 Å from the nearest."}, "B": {"energy, eV": 1.41, "form": "The guest lies off the sites, 1.61 Å from the nearest. Empty or shared sites: W (1.6 Å from the guest), W (1.6 Å from the guest). An atom of W (2.3 Å from the guest) lies off the sites, 2.1 Å from an atom of C. An atom of W (2.3 Å from the guest) lies off the sites, 2.1 Å from an atom of C."}}, "hops": [{"from": "B", "to": "B", "in which": "the guest moves 1.35 Å", "top, eV": 1.83}, {"from": "B", "to": "B", "in which": "the guest moves 1.44 Å", "top, eV": 1.66}]}, "run_times": ["r²SCAN relaxation of the perfect supercell, in our DFT code (108 atoms): 67 s on 16 vCPUs (AMD EPYC).", "r²SCAN single points at the full cutoff, on the fine mesh with a search for lower electronic states, and on the coarse mesh, in our DFT code (108 atoms): 390 s on 32 vCPUs (AMD EPYC).", "single points in PBEsol, RPBE, optB86b-vdW, in our DFT code (108 atoms): 149 s on 8 vCPUs (AMD EPYC).", "relaxations of a reference crystal or molecule in each functional, in our DFT code, 8 runs (1 to 9 atoms): 4 to 70 s each on 8 vCPUs (AMD EPYC, Intel Xeon).", "a search for forms and paths with the learned potential PET-OMat-S 1.0, which only proposes structures (109 atoms): 873 s on 8 vCPUs (AMD EPYC).", "a stretch of the search for the lowest path, which is many r²SCAN relaxations and elastic bands, in our DFT code (109 atoms): 197 s on one H100.", "r²SCAN single points at the full cutoff, on the fine mesh with a search for lower electronic states, and on the coarse mesh, in our DFT code, 4 runs (109 atoms): 30 to 36 s each on one H100.", "single points in PBEsol, RPBE, optB86b-vdW, in our DFT code (109 atoms): 31 s on one H100."]}